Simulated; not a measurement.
{"material": "P4₁2₁2 TeO₂(101) on P6₃/mmc WSe₂(0001)", "family": "junctions of semiconductors and insulators", "design": {"substrate": "WSe2", "film": "TeO2", "fit": 1}, "method": "One abrupt interface between two stoichiometric slabs in vacuum, at 0 K, with the film strained to the substrate. Indices are on the axes of each space group's standard setting. Each crystal was relaxed beforehand in r²SCAN+rVV10 in VASP. The learned potential PET-MAD ranked its faces and endings, and with D3 chose the arrangement, and but for magnetic metals and some other magnets set the film's thinning and inner displacements and each slab's far face, which DFT holds as they are. r²SCAN+rVV10 in our DFT code (PAW, 480 eV, dipole correction) relaxed up to 6 Å on each side of the interface, and the same atoms of each slab alone, for up to three pairs of endings. The values are those of the pair with the highest work of separation less the cost of its two cuts, which is the potential's less what the bare slabs gain in DFT. Band edges are those of the unstrained bulk crystals in HSE06, plus any spin–orbit shift from r²SCAN in VASP, lined up by the atoms' potentials in each slab's middle, and followed to the interface along any field there.", "check_against_measurements": {"summary": "The valence offsets were compared with published measurements on 103 pairs, whatever face was measured, and the conduction offsets on 40, many of them derived from measured gaps. They were 0.91 and 0.93 eV off (root mean square). Half of the valence offsets were within 0.38 eV, but 19 missed by over 1 eV, and the worst by 3.9 eV. Sorted afterwards, those with a face that is said to be made neutral by a partly filled plane, or with a warning of a field, did no better than predicting no change, and those with a gap of over 6 eV were about 1.2 eV off. The work and the dipole are unchecked. About a fifth of the library was added after this comparison: most of its magnets, ordered alloys and semimetals, every crystal of over 24 atoms, and those with Pr, Nd or a noble gas.", "properties": {"valence offset": {"bar": "missed, with a mean error in a change of 0.92 eV, against a bar of 0.35 and 1.76 for predicting no change", "least_change_taken_as_resolved": "0.95 eV"}, "conduction offset": {"bar": "missed, with a mean error in a change of 0.70 eV, against a bar of 0.35 and 1.42 for predicting no change", "least_change_taken_as_resolved": "0.95 eV"}}}, "warnings": ["Nothing tests how far the two crystals would react in time, or whether this interface could be grown. Other faces, endings or oxygen contents can give very different values."], "caution": "Some of these results are doubtful; see the notes after them.", "substrate": {"formula": "WSe2", "space_group": "P6_3/mmc", "lattice_lengths_A": [3.299, 3.299, 13.083], "face": "(0001)", "cells_in_the_ending": 1, "outer_planes_before_relaxing": "Se, W at 1.7 Å", "on_the_relaxed_bare_face": "each element's outermost atom lies at a depth of 0.0 Å for Se and 1.7 Å for W", "hse06_gap_eV": 1.42, "r2scan_rvv10_gap_without_spin_orbit_coupling_eV": 1.12, "spin_orbit_coupling_included": true, "bare_ionisation_energy_eV": 5.12, "bare_electron_affinity_eV": 3.7}, "film": {"formula": "TeO2", "space_group": "P4_12_12", "lattice_lengths_A": [4.776, 4.776, 7.6], "face": "(101)", "cells_in_the_ending": 1, "outer_planes_before_relaxing": "TeO₂, TeO at 0.9 Å, O at 1.2 Å, TeO at 1.7 Å", "on_the_relaxed_bare_face": "each element's outermost atom lies at a depth of 0.0 Å for O and 0.0 Å for Te", "note": "The lattice lengths are the unstrained crystal's, and the bare levels the strained film's.", "hse06_gap_eV": 4.13, "r2scan_rvv10_gap_without_spin_orbit_coupling_eV": 3.46, "spin_orbit_coupling_included": true, "bare_ionisation_energy_eV": 7.07, "bare_electron_affinity_eV": 2.95}, "fit": "2 cells of TeO₂(101) on 9 of WSe₂(0001), with [010] along [11-20], in 84.8 Å² and 228 atoms; the film is strained by +3.6% and −4.5% in the plane and −0.4% along its normal", "values": {"valence_offset_eV": -1.9, "conduction_offset_eV": 0.81, "work_of_separation_J_per_m2": 0.27, "shortest_distance_across_A": 3.32, "interface_dipole_eV": 0.05, "alignment": "straddling (type I), with the lower conduction edge in WSe₂ and the higher valence edge in WSe₂"}, "standard_errors": {}, "definitions": {"valence_offset_eV": "The film's valence edge less the substrate's.", "conduction_offset_eV": "The film's conduction edge less the substrate's.", "work_of_separation_J_per_m2": "The energy to part the interface into two relaxed slabs, with the film still strained.", "shortest_distance_across_A": "The shortest distance between an atom of the substrate and one of the film.", "interface_dipole_eV": "How far joining raises the film's levels against the substrate's, from where a common vacuum level puts them."}, "search": ["the learned potential PET-MAD, with D3's dispersion, relaxed 32 placings, and has a work of separation of 0.29 J/m² for this one", "WSe₂ ends, before relaxing and in one cell of its face, in Se, W at 1.7 Å", "TeO₂ ends, before relaxing and in one cell of its face, in TeO₂, TeO at 0.9 Å, O at 1.2 Å, TeO at 1.7 Å", "TeO₂ is chiral, and the search may have laid it in either hand"], "other_endings": [], "bonding": "shortest distance across 3.32 Å (O–Se, the film's atom first); contacts within 1.17 times their covalent radii and 0.7 Å of both atoms' shortest: none", "structure": {"cell_A": [[9.898, 0.0, 0.0], [-4.949, 8.572, 0.0], [0.0, 0.0, 60.48]], "symbols": "Se W Se Se W Se Se W Se Se W Se Se W Se Se W Se Se W Se Se W Se Se W Se Se W Se Se W Se Se W Se Se W Se Se W Se Se W Se Se W Se Se W Se Se W Se Se W Se Se W Se Se W Se Se W Se Se W Se Se W Se Se W Se Se W Se Se W Se Se W Se Se W Se Se W Se Se W Se Se W Se Se W Se Se W Se Se W Se Se W Se Te O O O Te O O Te O O O Te Te O O O Te O O Te O O O Te Te O O O Te O O Te O O O Te Te O O O Te O O Te O O O Te Te O O O Te O O Te O O O Te Te O O O Te O O Te O O O Te Te O O O Te O O Te O O O Te Te O O O Te O O Te O O O Te Te O O O Te O O Te O O O Te Te O O O Te O O Te O O O Te", "substrate_atoms": 108, "positions_from_the_learned_potential_A": [[1.66, 0.95, 7.76], [0.0, 1.9, 9.42], [1.65, 0.95, 11.08], [-0.0, 1.9, 14.39], [1.65, 0.95, 16.06], [-0.0, 1.9, 17.73], [1.65, 0.95, 20.94], [-0.0, 1.9, 22.6], [1.65, 0.95, 24.27], [-0.03, 1.94, 27.58], [1.62, 0.99, 29.25], [-0.03, 1.95, 30.91], [0.01, 3.8, 7.76], [-1.65, 4.76, 9.42], [0.0, 3.8, 11.08], [-1.65, 4.76, 14.39], [-0.0, 3.81, 16.06], [-1.65, 4.76, 17.73], [-0.0, 3.81, 20.94], [-1.65, 4.76, 22.6], [-0.0, 3.81, 24.27], [-1.69, 4.8, 27.58], [-0.03, 3.85, 29.24], [-1.68, 4.79, 30.9], [-1.64, 6.66, 7.76], [-3.3, 7.61, 9.42], [-1.65, 6.66, 11.08], [-3.3, 7.62, 14.39], [-1.65, 6.67, 16.06], [-3.3, 7.62, 17.73], [-1.65, 6.67, 20.94], [-3.3, 7.62, 22.6], [-1.65, 6.67, 24.27], [-3.33, 7.66, 27.58], [-1.68, 6.7, 29.24], [-3.34, 7.66, 30.91], [4.96, 0.95, 7.76], [3.3, 1.9, 9.42], [4.95, 0.95, 11.08], [3.3, 1.9, 14.39], [4.95, 0.95, 16.06], [3.3, 1.9, 17.73], [4.95, 0.95, 20.94], [3.3, 1.9, 22.6], [4.95, 0.95, 24.27], [3.27, 1.94, 27.59], [4.91, 0.99, 29.25], [3.27, 1.94, 30.92], [3.31, 3.8, 7.76], [1.65, 4.76, 9.42], [3.3, 3.8, 11.08], [1.65, 4.76, 14.39], [3.3, 3.81, 16.06], [1.65, 4.76, 17.73], [3.3, 3.81, 20.94], [1.65, 4.76, 22.6], [3.3, 3.81, 24.27], [1.62, 4.79, 27.58], [3.27, 3.85, 29.25], [1.61, 4.8, 30.91], [1.66, 6.66, 7.76], [0.0, 7.61, 9.42], [1.65, 6.66, 11.08], [-0.0, 7.62, 14.39], [1.65, 6.67, 16.06], [-0.0, 7.62, 17.73], [1.65, 6.67, 20.94], [-0.0, 7.62, 22.6], [1.65, 6.67, 24.27], [-0.04, 7.66, 27.58], [1.61, 6.7, 29.23], [-0.02, 7.65, 30.9], [8.25, 0.95, 7.76], [6.6, 1.9, 9.42], [8.25, 0.95, 11.08], [6.6, 1.9, 14.39], [8.25, 0.95, 16.06], [6.6, 1.9, 17.73], [8.25, 0.95, 20.94], [6.6, 1.9, 22.6], [8.25, 0.95, 24.27], [6.56, 1.95, 27.58], [8.21, 1.0, 29.24], [6.57, 1.95, 30.92], [6.61, 3.8, 7.76], [4.95, 4.76, 9.42], [6.6, 3.8, 11.08], [4.95, 4.76, 14.39], [6.6, 3.81, 16.06], [4.95, 4.76, 17.73], [6.6, 3.81, 20.94], [4.95, 4.76, 22.6], [6.6, 3.81, 24.27], [4.92, 4.8, 27.59], [6.56, 3.85, 29.25], [4.91, 4.8, 30.92], [4.96, 6.66, 7.76], [3.3, 7.61, 9.42], [4.95, 6.66, 11.08], [3.3, 7.62, 14.39], [4.95, 6.67, 16.06], [3.3, 7.62, 17.73], [4.95, 6.67, 20.94], [3.3, 7.62, 22.6], [4.95, 6.67, 24.27], [3.27, 7.66, 27.58], [4.92, 6.71, 29.24], [3.25, 7.67, 30.88], [-3.97, 7.31, 52.69], [5.26, 0.76, 52.53], [1.69, 5.47, 52.72], [2.18, 2.77, 52.22], [3.19, 4.34, 51.97], [-2.49, 7.96, 51.7], [-0.09, 6.74, 51.15], [5.85, 1.71, 51.01], [4.73, 3.22, 50.88], [4.07, 0.79, 50.05], [2.76, 4.9, 50.2], [-1.38, 7.57, 49.93], [1.09, 4.74, 48.81], [0.29, 7.31, 48.65], [1.59, 2.94, 48.58], [2.3, 0.43, 48.01], [3.35, 2.03, 47.81], [2.28, 5.61, 47.59], [4.79, 4.31, 47.14], [0.88, 7.93, 46.94], [4.73, 0.88, 46.73], [-0.9, 6.96, 46.13], [2.73, 2.61, 46.12], [3.55, 5.15, 45.94], [1.05, 2.33, 44.75], [5.25, 4.91, 44.62], [1.63, 0.52, 44.61], [-2.65, 6.59, 43.98], [-1.6, 8.18, 43.78], [2.28, 3.18, 43.57], [4.79, 1.89, 43.11], [5.83, 5.5, 42.92], [-0.22, 7.03, 42.71], [4.04, 4.54, 42.11], [2.73, 0.18, 42.1], [3.55, 2.72, 41.92], [-3.9, 8.47, 40.72], [5.25, 2.48, 40.59], [-3.32, 6.67, 40.58], [2.3, 4.16, 39.95], [3.35, 5.75, 39.75], [2.28, 0.76, 39.54], [-0.16, 8.03, 39.08], [5.82, 3.06, 38.87], [4.8, 4.67, 38.67], [4.04, 2.15, 38.16], [-2.2, 6.35, 38.05], [3.58, 0.35, 37.87], [1.1, 6.08, 36.75], [5.27, 0.25, 36.52], [1.6, 4.29, 36.61], [2.31, 1.86, 35.8], [3.4, 3.39, 35.68], [-2.55, 6.91, 35.57], [4.98, 5.71, 34.96], [5.65, 0.76, 34.72], [4.72, 2.38, 34.47], [-0.9, 8.3, 34.06], [2.81, 4.32, 34.14], [-1.49, 6.41, 34.01], [0.98, 7.31, 52.69], [0.31, 0.76, 52.53], [6.63, 5.47, 52.72], [7.13, 2.77, 52.22], [-1.76, 4.34, 51.97], [2.46, 7.96, 51.7], [4.86, 6.74, 51.15], [0.9, 1.71, 51.01], [-0.22, 3.22, 50.88], [9.02, 0.79, 50.05], [-2.19, 4.9, 50.2], [3.57, 7.57, 49.93], [6.04, 4.74, 48.81], [5.24, 7.31, 48.65], [6.54, 2.94, 48.58], [7.24, 0.43, 48.01], [8.29, 2.03, 47.81], [-2.67, 5.61, 47.59], [-0.16, 4.31, 47.14], [-4.07, 7.93, 46.94], [-0.22, 0.88, 46.73], [4.04, 6.96, 46.13], [7.68, 2.61, 46.12], [-1.4, 5.15, 45.94], [6.0, 2.33, 44.75], [0.3, 4.91, 44.62], [6.58, 0.52, 44.61], [2.3, 6.59, 43.98], [3.35, 8.18, 43.78], [7.23, 3.18, 43.57], [-0.16, 1.89, 43.11], [0.88, 5.5, 42.92], [4.73, 7.03, 42.71], [-0.9, 4.54, 42.11], [7.68, 0.18, 42.1], [-1.4, 2.72, 41.92], [1.05, 8.47, 40.72], [0.3, 2.48, 40.59], [1.63, 6.67, 40.58], [7.25, 4.16, 39.95], [-1.6, 5.75, 39.75], [7.23, 0.76, 39.54], [4.79, 8.03, 39.08], [0.87, 3.07, 38.87], [-0.15, 4.68, 38.67], [-0.91, 2.15, 38.15], [2.75, 6.34, 38.05], [8.53, 0.35, 37.87], [6.04, 6.07, 36.76], [0.3, 0.24, 36.51], [6.56, 4.28, 36.63], [7.26, 1.86, 35.75], [-1.55, 3.39, 35.66], [2.43, 6.91, 35.56], [0.04, 5.8, 34.92], [0.72, 0.76, 34.72], [-0.23, 2.36, 34.46], [4.16, 8.22, 34.0], [-2.13, 4.36, 34.15], [3.48, 6.35, 34.01]], "relaxed_positions_A": [[1.66, 0.95, 7.76], [0.0, 1.9, 9.42], [1.65, 0.95, 11.08], [0.0, 1.9, 14.39], [1.65, 0.95, 16.06], [0.0, 1.9, 17.73], [1.65, 0.95, 20.94], [0.0, 1.9, 22.6], [1.65, 0.95, 24.27], [-0.02, 1.93, 27.54], [1.62, 0.98, 29.22], [-0.03, 1.94, 30.88], [0.01, 3.8, 7.76], [-1.65, 4.76, 9.42], [0.0, 3.8, 11.08], [-1.65, 4.76, 14.39], [0.0, 3.81, 16.06], [-1.65, 4.76, 17.73], [0.0, 3.81, 20.94], [-1.65, 4.76, 22.6], [0.0, 3.81, 24.27], [-1.68, 4.79, 27.55], [-0.02, 3.84, 29.21], [-1.67, 4.78, 30.86], [-1.64, 6.66, 7.76], [-3.3, 7.61, 9.42], [-1.65, 6.66, 11.08], [-3.3, 7.62, 14.39], [-1.65, 6.67, 16.06], [-3.3, 7.62, 17.73], [-1.65, 6.67, 20.94], [-3.3, 7.62, 22.6], [-1.65, 6.67, 24.27], [-3.33, 7.65, 27.55], [-1.68, 6.69, 29.21], [-3.33, 7.65, 30.88], [4.96, 0.95, 7.76], [3.3, 1.9, 9.42], [4.95, 0.95, 11.08], [3.3, 1.9, 14.39], [4.95, 0.95, 16.06], [3.3, 1.9, 17.73], [4.95, 0.95, 20.94], [3.3, 1.9, 22.6], [4.95, 0.95, 24.27], [3.27, 1.94, 27.56], [4.92, 0.98, 29.22], [3.27, 1.93, 30.9], [3.31, 3.8, 7.76], [1.65, 4.76, 9.42], [3.3, 3.8, 11.08], [1.65, 4.76, 14.39], [3.3, 3.81, 16.06], [1.65, 4.76, 17.73], [3.3, 3.81, 20.94], [1.65, 4.76, 22.6], [3.3, 3.81, 24.27], [1.63, 4.78, 27.54], [3.27, 3.84, 29.22], [1.62, 4.79, 30.88], [1.66, 6.66, 7.76], [0.0, 7.61, 9.42], [1.65, 6.66, 11.08], [0.0, 7.62, 14.39], [1.65, 6.67, 16.06], [0.0, 7.62, 17.73], [1.65, 6.67, 20.94], [0.0, 7.62, 22.6], [1.65, 6.67, 24.27], [-0.03, 7.65, 27.54], [1.62, 6.69, 29.19], [-0.01, 7.64, 30.87], [8.25, 0.95, 7.76], [6.6, 1.9, 9.42], [8.25, 0.95, 11.08], [6.6, 1.9, 14.39], [8.25, 0.95, 16.06], [6.6, 1.9, 17.73], [8.25, 0.95, 20.94], [6.6, 1.9, 22.6], [8.25, 0.95, 24.27], [6.56, 1.94, 27.55], [8.22, 1.0, 29.2], [6.57, 1.94, 30.89], [6.61, 3.8, 7.76], [4.95, 4.76, 9.42], [6.6, 3.8, 11.08], [4.95, 4.76, 14.39], [6.6, 3.81, 16.06], [4.95, 4.76, 17.73], [6.6, 3.81, 20.94], [4.95, 4.76, 22.6], [6.6, 3.81, 24.27], [4.92, 4.79, 27.55], [6.57, 3.84, 29.22], [4.92, 4.79, 30.89], [4.96, 6.66, 7.76], [3.3, 7.61, 9.42], [4.95, 6.66, 11.08], [3.3, 7.62, 14.39], [4.95, 6.67, 16.06], [3.3, 7.62, 17.73], [4.95, 6.67, 20.94], [3.3, 7.62, 22.6], [4.95, 6.67, 24.27], [3.28, 7.65, 27.54], [4.92, 6.69, 29.21], [3.26, 7.67, 30.84], [-3.96, 7.32, 52.68], [5.26, 0.76, 52.52], [1.69, 5.47, 52.72], [2.19, 2.77, 52.21], [3.19, 4.35, 51.96], [-2.49, 7.97, 51.69], [-0.08, 6.75, 51.14], [5.86, 1.72, 51.0], [4.73, 3.22, 50.87], [4.08, 0.8, 50.04], [2.76, 4.91, 50.19], [-1.38, 7.58, 49.92], [1.09, 4.74, 48.8], [0.3, 7.32, 48.64], [1.59, 2.94, 48.57], [2.3, 0.44, 48.0], [3.35, 2.04, 47.8], [2.28, 5.61, 47.58], [4.8, 4.32, 47.13], [0.89, 7.93, 46.94], [4.73, 0.89, 46.72], [-0.9, 6.97, 46.12], [2.74, 2.61, 46.11], [3.56, 5.15, 45.93], [1.06, 2.33, 44.74], [5.25, 4.91, 44.61], [1.63, 0.53, 44.6], [-2.64, 6.59, 43.97], [-1.6, 8.18, 43.77], [2.28, 3.19, 43.56], [4.8, 1.89, 43.1], [5.84, 5.5, 42.91], [-0.22, 7.04, 42.7], [4.05, 4.54, 42.1], [2.74, 0.19, 42.09], [3.56, 2.73, 41.91], [-3.89, 8.48, 40.71], [5.25, 2.49, 40.58], [-3.32, 6.67, 40.57], [2.31, 4.17, 39.94], [3.35, 5.76, 39.74], [2.28, 0.76, 39.53], [-0.15, 8.04, 39.07], [5.83, 3.08, 38.87], [4.8, 4.67, 38.68], [4.06, 2.15, 38.14], [-2.19, 6.35, 38.05], [3.58, 0.36, 37.88], [1.11, 6.09, 36.75], [5.26, 0.23, 36.5], [1.61, 4.31, 36.61], [2.3, 1.87, 35.8], [3.39, 3.39, 35.67], [-2.57, 6.92, 35.55], [4.96, 5.71, 34.99], [5.65, 0.76, 34.72], [4.7, 2.36, 34.48], [-0.86, 8.28, 34.05], [2.82, 4.33, 34.15], [-1.49, 6.41, 34.02], [0.99, 7.32, 52.68], [0.31, 0.76, 52.52], [6.64, 5.47, 52.72], [7.14, 2.77, 52.21], [-1.76, 4.35, 51.96], [2.46, 7.97, 51.69], [4.87, 6.75, 51.14], [0.91, 1.72, 51.0], [-0.22, 3.22, 50.87], [9.03, 0.8, 50.04], [-2.19, 4.91, 50.19], [3.57, 7.58, 49.92], [6.04, 4.74, 48.8], [5.25, 7.32, 48.64], [6.54, 2.94, 48.57], [7.25, 0.44, 48.0], [8.3, 2.04, 47.8], [-2.66, 5.61, 47.58], [-0.15, 4.32, 47.13], [-4.06, 7.93, 46.94], [-0.22, 0.89, 46.72], [4.05, 6.97, 46.12], [7.68, 2.61, 46.11], [-1.39, 5.15, 45.93], [6.01, 2.33, 44.74], [0.3, 4.91, 44.61], [6.58, 0.53, 44.6], [2.31, 6.59, 43.97], [3.35, 8.18, 43.77], [7.23, 3.19, 43.56], [-0.15, 1.89, 43.1], [0.89, 5.5, 42.91], [4.73, 7.04, 42.7], [-0.9, 4.54, 42.1], [7.68, 0.19, 42.09], [-1.39, 2.73, 41.91], [1.06, 8.48, 40.71], [0.3, 2.49, 40.58], [1.63, 6.67, 40.57], [7.25, 4.17, 39.94], [-1.6, 5.76, 39.74], [7.23, 0.76, 39.53], [4.8, 8.04, 39.07], [0.88, 3.08, 38.87], [-0.15, 4.67, 38.68], [-0.89, 2.15, 38.13], [2.76, 6.35, 38.04], [8.54, 0.36, 37.87], [6.05, 6.08, 36.76], [0.29, 0.22, 36.49], [6.57, 4.3, 36.63], [7.25, 1.87, 35.76], [-1.56, 3.39, 35.66], [2.41, 6.92, 35.55], [0.02, 5.79, 34.95], [0.72, 0.76, 34.72], [-0.26, 2.34, 34.47], [4.19, 8.19, 33.98], [-2.13, 4.37, 34.15], [3.48, 6.35, 34.02]], "largest_force_eV_per_A": 0.024}, "notes_on_the_results": {"warnings": ["The slab of TeO₂ carries a field, by which its levels are put 0.29 eV lower at the interface than in its middle. The values are less sure for that.", "In the joined cell, through much of the slab of TeO₂, some distances between neighbours have changed by about 0.3 Å beyond any strain, so it may no longer have the structure that is named."]}, "run_times": ["structure search with the learned potential PET-MAD and D3 (228 atoms): 732 s on 16 vCPUs (AMD EPYC).", "r²SCAN+rVV10 potentials and edges of a bulk crystal in our DFT code, 2 runs (6 to 12 atoms): 5 to 6 s each on 16 vCPUs (AMD EPYC).", "HSE06 band edges of a bulk crystal in our DFT code, 2 runs (6 to 12 atoms): 10 to 15 s each on 16 vCPUs (AMD EPYC).", "r²SCAN+rVV10 relaxation of a slab in our DFT code, 3 runs (108 to 228 atoms): 89 to 944 s each on 16 vCPUs (AMD EPYC).", "r²SCAN+rVV10 single point of a slab in our DFT code (228 atoms): 580 s on 60 vCPUs (AMD EPYC).", "r²SCAN+rVV10 single point of a slab in our DFT code, 2 runs (108 to 120 atoms): 135 to 248 s each on 16 vCPUs (AMD EPYC)."]}